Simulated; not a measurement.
{"series": "Slip in bcc Ta", "what_changes": "the fault or slip", "about": "These values are gathered from the members' own records, and the series may have further members that aren't given here. A pair of members is compared in the methods that have both. The methods disagree on it if two put it in opposite orders, each by more than any stated margin, and it's otherwise too close to tell if one is within that margin. Signs are counted likewise. A percentage is null where the mean size is within the margin. Agreement between methods doesn't show that they're right.", "quantities": [{"quantity": "the highest energy on the straight path, in mJ/m²", "methods_and_checks": ["r²SCAN relaxed a member in the DFT code, with plane waves and PAW, and any other functional is a single point on that structure, scaled to its own volume but for HSE06 and TASK. The energy of slip hasn't been checked against measurements."], "members": [{"member": "slip by 1/2[1 -1 1] on (1 1 0)", "r2SCAN": 765.0, "PBEsol": 763.0, "RPBE": 695.0, "LDA": 767.0}, {"member": "slip by 1/2[1 1 -1] on (1 1 2)", "r2SCAN": 894.0, "PBEsol": 889.0, "RPBE": 810.0, "LDA": 895.0}, {"member": "slip by [0 0 1] on (1 0 0)", "r2SCAN": 2544.0, "PBEsol": 2502.0, "RPBE": 2323.0, "LDA": 2500.0}, {"member": "slip by [0 0 1] on (1 1 0)", "r2SCAN": 1717.0, "PBEsol": 1713.0, "RPBE": 1590.0, "LDA": 1713.0}], "agreement": {"margin": 5.0, "all methods": {"on_each_member's_sign": {"agree": 4, "disagree": 0}, "on_each_pair's_order": {"agree": 6, "disagree": 0}}, "PBEsol against r2SCAN": {"on_each_member's_sign": {"agree": 4, "disagree": 0}, "on_each_pair's_order": {"agree": 6, "disagree": 0}, "mean_difference": -13.2, "mean_absolute_difference_as_percent_of_the_mean_size": 0.9, "mean_absolute_difference_in_changes_between_members_as_percent_of_their_mean_size": 2.0}, "RPBE against r2SCAN": {"on_each_member's_sign": {"agree": 4, "disagree": 0}, "on_each_pair's_order": {"agree": 6, "disagree": 0}, "mean_difference": -126.0, "mean_absolute_difference_as_percent_of_the_mean_size": 8.5, "mean_absolute_difference_in_changes_between_members_as_percent_of_their_mean_size": 8.1}, "LDA against r2SCAN": {"on_each_member's_sign": {"agree": 4, "disagree": 0}, "on_each_pair's_order": {"agree": 6, "disagree": 0}, "mean_difference": -11.2, "mean_absolute_difference_as_percent_of_the_mean_size": 0.9, "mean_absolute_difference_in_changes_between_members_as_percent_of_their_mean_size": 2.3}}}]}